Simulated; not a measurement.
{"formula": "BaAgIn2Ga", "space_group": "I4mm", "property": "Bader charges", "method": {"name": "r²SCAN, with Bader's analysis of the density", "program": "our DFT code", "known_error": "In our tests on over 100 crystals, our DFT code's and VASP's mean charges of an element differed by 0.01 e in the median, and by about 0.3 e at most, in perchlorates, where our DFT code's match a calculation with all the electrons."}, "notes": ["A Bader charge is not an oxidation state: in a salt it's usually smaller, and in an alloy it also counts how the atoms share the space.", "Our own script averages the atoms' charges, and gives any maximum of the density on a bond between two like atoms of a non-metal or metalloid to those atoms.", "Electrons between the atoms, as in an electride, count as an atom's unless the density has a maximum there."], "values": {"mean_charges_e": {"Ba": 1.25, "Ag": -0.66, "In": -0.06, "Ga": -0.47}, "mean_basin_volumes_Å3": {"Ba": 27.8, "Ag": 25.7, "In": 26.4, "Ga": 24.3}}, "structure": {"cell": {"a": 4.657, "c": 12.05}, "sites": [["Ba", "2a", 0, 0, 0], ["Ag", "2a", 0, 0, 0.3873], ["In", "4b", 0, 0.5, 0.2481], ["Ga", "2a", 0, 0, 0.6064]], "relaxed_in": "r²SCAN", "starting_structure": "a guess, made by putting other elements into another crystal's structure, and relaxing or resizing it with learned potentials"}, "ground_state": {"method": "r²SCAN", "program": "our DFT code", "energy_above_hull_meV_per_atom": 0, "magnetic_order": "none"}, "run_times": {"this_property": ["Our DFT code, r²SCAN single point with Bader charges (5 atoms, 800 k-points): 20 s on 4 vCPUs (AMD EPYC)."]}}